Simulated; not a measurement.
{"title": "Ordered monolayers of R–NH₂ (R = octyl) on bare Ir(111)", "method": "Plane-wave PAW DFT in VASP 6.6.1, at 0 K with no vibrations. rev-vdW-DF2 relaxed the structures, and r²SCAN+rVV10, optB88-vdW and BEEF-vdW are single points on those. The three vdW-DFs use VASP's recommended PAW datasets at 500 eV, and r²SCAN+rVV10 harder ones at 600 eV. The single points have real-space projectors, a dipole correction and on a metal a finer mesh of k-points than the relaxations. Smearing is Gaussian, of 0.15 eV on a metal and otherwise 0.03, and energies are extrapolated to none. At each density, rigid molecules with extended chains were packed from random starts, the learned potential PET-MAD-S with D3 relaxed and varied the best of those, and DFT relaxed the lowest few. The free molecule is the lowest of up to four conformers, with its chain extended.", "known_errors": "This kind of calculation missed our marks against measured monolayers, each of which was compared at its measured density, or else at the one with the lowest energy per molecule. For 33 layers the change of work function was off by 0.5 to 0.6 eV (69 to 87%, by the functional), mostly too negative, which is about as poor as guessing one value. Only 8 of those were measured from a clean face, and there rev-vdW-DF2 was off by 0.4 eV (56%). The tilts of 22 were off by 23° (109%), mostly too large. The thicknesses of 13 were off by 18%, and the densities of 18 by 19%, both mostly too small. The energies are unchecked. A second, harder search of 55 random layers found a packing over 0.1 eV lower for 3 of them, by up to 0.3 eV (16%). It moved their changes of work function, which depend strongly on the packing, by about 0.14 eV (12%) on average, and by up to 1.6 eV. Finer k-points moved 16 layers' energies by at most 0.02 eV (0.3% on average). The layer is a perfect crystal with at most three molecules in its cell, on a flat face. So small a cell can space the heads unevenly, which overstates a layer's crowding. A real layer has disordered chains, domains and pinholes, and may rebuild the face, as thiolates do on Cu, Ag and Au by binding adatoms. The search started from the stated form of the head, with acidic protons free to move, so another form may be lower. No barrier to forming the layer, or to its falling apart, was calculated. The energies leave out the entropy that a gas loses on binding, and any solvent, so they don't by themselves say which density forms. ", "face": {"name": "bare Ir(111)", "made": "The slab was cut from the bulk crystal, with 4 atomic layers. The lowest 2 are held at the bulk's places. It keeps the lattice constants of r²SCAN+rVV10, and was relaxed again in each layer's own cell."}, "molecule": {"formula": "C₈H₁₉N", "smiles": "NCCCCCCCC", "R": "octyl"}, "equation": "R–NH₂ → RNH₂*", "notation": "* marks what is on the face, and a negative energy is downhill from the clean face and the gas. A tilt is from the face's normal, and the thickness runs from the clean face's highest atom to each molecule's highest, both other than H, and is averaged over the cell's molecules. The change of work function is that of the vacuum level over the face, against that under the slab.", "layers": [{"molecules_per_nm²": 5.24, "area_per_molecule_Å²": 19.1, "molecules_in_the_cell": 1, "k_points": "10×10", "energy_of_the_equation_per_molecule_eV": {"rev-vdW-DF2": -1.57, "r²SCAN+rVV10": -1.66, "optB88-vdW": -1.8, "BEEF-vdW": -1.08}, "energy_per_area_in_rev-vdW-DF2_eV_per_nm²": -8.2, "change_of_work_function_eV": {"rev-vdW-DF2": -3.67, "r²SCAN+rVV10": -3.72, "optB88-vdW": -3.65, "BEEF-vdW": -3.6}, "work_function_of_the_clean_slab_eV": {"rev-vdW-DF2": 5.79, "r²SCAN+rVV10": 5.64, "optB88-vdW": 5.77, "BEEF-vdW": 5.72}, "tilt_of_each_tail_degrees": [14], "thickness_Å": 12.0, "gauche_bonds_within_the_cell's_tails": 0, "each_molecule's_bonds_to_the_face_Å": ["N–Ir 2.19"], "packings_relaxed_with_the_potential": 57, "DFT's_other_packings_above_it_eV_per_molecule": [0.0, 0.04]}, {"molecules_per_nm²": 4.49, "area_per_molecule_Å²": 22.3, "molecules_in_the_cell": 2, "k_points": "5×9", "energy_of_the_equation_per_molecule_eV": {"rev-vdW-DF2": -1.63, "r²SCAN+rVV10": -1.75, "optB88-vdW": -1.85, "BEEF-vdW": -1.12}, "energy_per_area_in_rev-vdW-DF2_eV_per_nm²": -7.3, "change_of_work_function_eV": {"rev-vdW-DF2": -3.4, "r²SCAN+rVV10": -3.44, "optB88-vdW": -3.38, "BEEF-vdW": -3.32}, "work_function_of_the_clean_slab_eV": {"rev-vdW-DF2": 5.79, "r²SCAN+rVV10": 5.64, "optB88-vdW": 5.77, "BEEF-vdW": 5.72}, "tilt_of_each_tail_degrees": [37, 34], "thickness_Å": 10.5, "gauche_bonds_within_the_cell's_tails": 0, "each_molecule's_bonds_to_the_face_Å": ["N–Ir 2.19", "N–Ir 2.20"], "packings_relaxed_with_the_potential": 80, "DFT's_other_packings_above_it_eV_per_molecule": [0.01]}, {"molecules_per_nm²": 3.93, "area_per_molecule_Å²": 25.5, "molecules_in_the_cell": 1, "k_points": "9×9", "energy_of_the_equation_per_molecule_eV": {"rev-vdW-DF2": -1.79, "r²SCAN+rVV10": -1.94, "optB88-vdW": -2.02, "BEEF-vdW": -1.19}, "energy_per_area_in_rev-vdW-DF2_eV_per_nm²": -7.0, "change_of_work_function_eV": {"rev-vdW-DF2": -3.11, "r²SCAN+rVV10": -3.14, "optB88-vdW": -3.1, "BEEF-vdW": -3.05}, "work_function_of_the_clean_slab_eV": {"rev-vdW-DF2": 5.78, "r²SCAN+rVV10": 5.63, "optB88-vdW": 5.77, "BEEF-vdW": 5.72}, "tilt_of_each_tail_degrees": [48], "thickness_Å": 8.9, "gauche_bonds_within_the_cell's_tails": 0, "each_molecule's_bonds_to_the_face_Å": ["N–Ir 2.18"], "packings_relaxed_with_the_potential": 66, "DFT's_other_packings_above_it_eV_per_molecule": [0.02, 0.03]}], "between_the_densities": {"molecules_per_nm²_with_the_lowest_energy_per_molecule": {"rev-vdW-DF2": 3.93, "r²SCAN+rVV10": 3.93, "optB88-vdW": 3.93, "BEEF-vdW": 3.93}, "one_density_is_within_0.05_eV_of_the_lowest_in_every_method": true, "energy_of_each_added_molecule_eV": {"from 3.93 to 4.49 per nm²": {"rev-vdW-DF2": -0.5, "r²SCAN+rVV10": -0.4, "optB88-vdW": -0.7, "BEEF-vdW": -0.6}, "from 4.49 to 5.24 per nm²": {"rev-vdW-DF2": -1.2, "r²SCAN+rVV10": -1.2, "optB88-vdW": -1.5, "BEEF-vdW": -0.8}}, "note": "An added molecule's energy is a small difference between two layers, which magnifies their errors several times."}, "structure_of_one_layer": {"molecules_per_nm²": 4.49, "cell_Å": [[-9.488, -2.348, 0.0], [0.0, -4.695, 0.0], [0.0, 0.0, 36.0]], "atoms_Å": ["Ir -2.71 -3.13 1.00 held", "Ir -1.36 -3.91 3.21 held", "Ir 0.00 -4.69 5.44", "Ir -8.11 -3.13 7.62", "Ir 0.00 -3.13 1.00 held", "Ir -8.13 -6.26 3.21 held", "Ir -6.78 -2.34 5.41", "Ir -5.44 -3.12 7.62", "Ir -1.36 -0.78 1.00 held", "Ir 0.00 -1.57 3.21 held", "Ir -8.14 -4.70 5.42", "Ir -6.77 -5.49 7.60", "Ir -6.78 -5.48 1.00 held", "Ir -5.42 -1.57 3.21 held", "Ir -4.06 -2.34 5.44", "Ir -2.71 -3.12 7.62", "Ir -8.13 -3.13 1.00 held", "Ir -6.78 -3.91 3.21 held", "Ir -5.41 -4.70 5.43", "Ir -4.08 -5.48 7.69", "Ir -5.42 -3.13 1.00 held", "Ir -4.07 -3.91 3.21 held", "Ir -2.71 -4.70 5.43", "Ir -1.35 -0.78 7.62", "Ir -4.07 -5.48 1.00 held", "Ir -2.71 -1.57 3.21 held", "Ir -1.35 -2.35 5.44", "Ir -0.01 -3.13 7.69", "N 0.31 -7.84 9.86", "C -0.63 -7.24 10.82", "C 0.09 -6.69 12.06", "C 0.83 -7.73 12.90", "C 1.55 -7.10 14.08", "C 2.32 -8.10 14.95", "C 3.10 -7.43 16.08", "C 3.85 -8.41 16.98", "C 4.62 -7.72 18.10", "H 1.21 -7.34 9.87", "H 0.51 -8.83 10.06", "H -1.39 -7.99 11.08", "H -1.15 -6.42 10.28", "H 0.81 -5.92 11.72", "H -0.65 -6.17 12.69", "H 1.56 -8.27 12.27", "H 0.11 -8.50 13.26", "H 2.25 -6.33 13.71", "H 0.82 -6.56 14.72", "H 1.62 -8.84 15.37", "H 3.02 -8.68 14.31", "H 2.40 -6.84 16.71", "H 3.81 -6.70 15.65", "H 4.55 -9.01 16.35", "H 3.14 -9.14 17.41", "H 3.94 -7.18 18.77", "H 5.35 -6.99 17.70", "H 5.18 -8.45 18.72", "N -3.92 -5.41 9.88", "C -5.02 -4.91 10.75", "C -4.51 -4.12 11.95", "C -3.69 -4.92 12.96", "C -3.05 -4.04 14.04", "C -2.28 -4.83 15.10", "C -1.60 -3.95 16.15", "C -0.81 -4.76 17.18", "C -0.13 -3.89 18.24", "H -3.10 -4.79 9.94", "H -3.62 -6.36 10.13", "H -5.64 -5.78 11.04", "H -5.66 -4.26 10.12", "H -3.89 -3.28 11.57", "H -5.37 -3.66 12.46", "H -2.89 -5.48 12.44", "H -4.33 -5.69 13.44", "H -2.38 -3.31 13.56", "H -3.84 -3.44 14.54", "H -2.96 -5.55 15.59", "H -1.51 -5.45 14.60", "H -2.36 -3.34 16.67", "H -0.92 -3.23 15.65", "H -0.05 -5.37 16.66", "H -1.48 -5.48 17.68", "H -0.87 -3.31 18.81", "H 0.56 -3.17 17.77", "H 0.45 -4.49 18.95"]}, "run_times": ["rev-vdW-DF2 relaxation of a molecule in VASP, with the learned potential PET-MAD-S choosing the steps, 2 runs (28 atoms): 209 to 240 s each on 32 vCPUs (AMD EPYC, Intel Xeon).", "single points of a molecule in VASP, in rev-vdW-DF2, optB88-vdW, BEEF-vdW (28 atoms): 288 s on 32 vCPUs (AMD EPYC).", "single points of a molecule in VASP, in r²SCAN+rVV10 (28 atoms): 267 s on 32 vCPUs (AMD EPYC).", "search over packings with the learned potential PET-MAD-S and D3, 2 runs (40 to 44 atoms): 184 to 260 s each on 16 vCPUs (AMD EPYC).", "rev-vdW-DF2 relaxation in VASP, with the learned potential PET-MAD-S choosing the steps, 14 runs (12 to 44 atoms): 508 to 2,381 s each on 16 vCPUs (AMD EPYC, Intel Xeon).", "single points in VASP, in rev-vdW-DF2, optB88-vdW, BEEF-vdW, 7 runs (12 to 44 atoms): 1,038 to 2,884 s each on 16 vCPUs (AMD EPYC, Intel Xeon).", "single points in VASP, in r²SCAN+rVV10, 6 runs (12 to 84 atoms): 1,430 to 4,547 s each on 32 vCPUs (AMD EPYC, Intel Xeon).", "single points in VASP, in rev-vdW-DF2, with spin, 2 runs (40 to 44 atoms): 834 to 859 s each on 16 vCPUs (Intel Xeon).", "search over packings with the learned potential PET-MAD-S and D3 (84 atoms): 397 s on 32 vCPUs (AMD EPYC).", "rev-vdW-DF2 relaxation in VASP, with the learned potential PET-MAD-S choosing the steps, 3 runs (84 atoms): 1,785 to 2,544 s each on 32 vCPUs (AMD EPYC, Intel Xeon).", "single points in VASP, in rev-vdW-DF2, optB88-vdW, BEEF-vdW (84 atoms): 2,483 s on 32 vCPUs (AMD EPYC).", "single points in VASP, in rev-vdW-DF2, with spin (84 atoms): 1,248 s on 32 vCPUs (Intel Xeon)."]}